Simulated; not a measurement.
{"formula": "FrSrAs", "space_group": "P4/nmm", "property": "band gap", "method": {"name": "HSE06, without phonons or spin–orbit coupling, but for the values that name the coupling", "program": "dft", "known_error": "In our tests on 150 semiconductors to which it gave 1 to 4 eV, HSE06 missed the measured gap by 0.3 eV on average, and was up to about 1 eV too narrow in ionic ones."}, "notes": ["The change that spin–orbit coupling makes to the gap is from HSE06 made self-consistent with it.", "The remaining notes are on the crystal's structure and ground state.", "Nearly all the compounds of Fr from which the hull is built are copies of like elements' compounds, so a missing competing phase is likelier than usual."], "structure": {"origin_choice": 2, "cell": {"a": 5.442, "c": 8.36}, "sites": [["Fr", "2c", 0.25, 0.25, 0.3781], ["Sr", "2a", 0.75, 0.25, 0], ["As", "2c", 0.25, 0.25, 0.8169]], "relaxed_in": "r²SCAN+rVV10", "starting_structure": "a guess, made by putting other elements into another crystal's structure, with its cell estimated from like compounds, by learned potentials and a fit to DFT's volumes"}, "values": {"band_gap_eV": 1.35, "gap_type": "indirect", "valence_top_at": "M", "conduction_bottom_at": "Γ", "least_direct_gap_eV": 1.52, "least_direct_gap_at": "Γ", "band_gap_with_spin_orbit_eV": 1.32, "least_direct_gap_with_spin_orbit_eV": 1.44}, "ground_state": {"method": "r²SCAN+rVV10", "program": "dft", "energy_above_hull_meV_per_atom": 0, "band_gap_eV": 1.14, "band_gap_with_spin_orbit_eV": 1.12, "magnetic_order": "none"}, "run_times": {"this_property": ["HSE06 single point (6 atoms, 64 k-points): 21 s on 16 vCPUs (Intel Xeon).", "HSE06 single point with band energies (6 atoms, 18 k-points, bands at 1 k-point): 12 s on 16 vCPUs (Intel Xeon).", "HSE06+SOC single point with band energies (6 atoms, 18 k-points, bands at 1 k-point): 4.0 min on 32 vCPUs (Intel Xeon).", "Together these used 2.3 vCPU-hours."]}}